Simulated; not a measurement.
{"series": "Adsorption of MoO2Cl2 on layered materials", "what_changes": "the material", "about": "These values are gathered from the members' own records, and the series may have further members that aren't given here. A pair of members is compared in the methods that have both. The methods disagree on it if two put it in opposite orders, each by more than any stated margin, and it's otherwise too close to tell if one is within that margin. Signs are counted likewise. A percentage is null where the mean size is within the margin. Agreement between methods doesn't show that they're right.", "quantities": [{"quantity": "adsorption energy, in eV", "methods_and_checks": ["Plane-wave PAW DFT, with one adsorbate in a periodic slab's cell. A learned potential proposed the poses, r²SCAN+rVV10 relaxed the best, and the other functionals took its lowest structure, which they relaxed again on metals and left as it was elsewhere, so another form may be lower in them. Each value is for the lowest structure found in which the adsorbate stays whole, counted from the clean slab and the free adsorbate, and is negative for binding. A member that reacted in every start, or in effect in its lowest structure, is missing. Reactions weren't searched for and no barrier was calculated, so a member with no remark on a lower product may be only metastable too. Members can also differ in their cell, as each one's coverage shows, and unlike surfaces in their slab's thickness and in how fully they're ended."], "members": [{"member": "a free sheet of graphene", "note": "0.8 per nm²; no bond to the surface; its class is unchecked against measurements", "r²SCAN+rVV10": -0.39, "rev-vdW-DF2": -0.36, "RPBE-D3": -0.4}, {"member": "graphite(0001)", "note": "0.8 per nm²; no bond to the surface; its class is unchecked against measurements", "r²SCAN+rVV10": -0.44, "rev-vdW-DF2": -0.4, "RPBE-D3": -0.45}, {"member": "a free monolayer of MoS₂", "note": "0.7 per nm²; no bond to the surface; its class is unchecked against measurements", "r²SCAN+rVV10": -0.41, "rev-vdW-DF2": -0.38, "RPBE-D3": -0.5, "HSE06-D3": -0.72, "ωB97M-V": -0.49}, {"member": "a free monolayer of MoSe₂", "note": "0.7 per nm²; no bond to the surface; its class is unchecked against measurements", "r²SCAN+rVV10": -0.43, "rev-vdW-DF2": -0.37, "RPBE-D3": -0.53, "HSE06-D3": -0.75, "ωB97M-V": -0.5}, {"member": "a free monolayer of WS₂", "note": "0.7 per nm²; no bond to the surface; its class is unchecked against measurements", "r²SCAN+rVV10": -0.41, "rev-vdW-DF2": -0.38, "RPBE-D3": -0.52, "HSE06-D3": -0.75, "ωB97M-V": -0.49}, {"member": "a free monolayer of WSe₂", "note": "0.7 per nm²; no bond to the surface; its class is unchecked against measurements", "r²SCAN+rVV10": -0.43, "rev-vdW-DF2": -0.37, "RPBE-D3": -0.55, "HSE06-D3": -0.78, "ωB97M-V": -0.5}], "agreement": {"margin": 0.05, "all methods": {"on_each_member's_sign": {"agree": 6, "disagree": 0}, "on_each_pair's_order": {"agree": 0, "disagree": 0, "too_close_to_tell": 15}}, "rev-vdW-DF2 against r²SCAN+rVV10": {"on_each_member's_sign": {"agree": 6, "disagree": 0}, "on_each_pair's_order": {"agree": 0, "disagree": 0, "too_close_to_tell": 15}, "mean_difference": 0.0417, "mean_absolute_difference_as_percent_of_the_mean_size": 10.0, "mean_absolute_difference_in_changes_between_members_as_percent_of_their_mean_size": null}, "RPBE-D3 against r²SCAN+rVV10": {"on_each_member's_sign": {"agree": 6, "disagree": 0}, "on_each_pair's_order": {"agree": 0, "disagree": 0, "too_close_to_tell": 15}, "mean_difference": -0.0733, "mean_absolute_difference_as_percent_of_the_mean_size": 17.5, "mean_absolute_difference_in_changes_between_members_as_percent_of_their_mean_size": null}, "HSE06-D3 against r²SCAN+rVV10": {"on_each_member's_sign": {"agree": 4, "disagree": 0}, "on_each_pair's_order": {"agree": 0, "disagree": 0, "too_close_to_tell": 6}, "mean_difference": -0.33, "mean_absolute_difference_as_percent_of_the_mean_size": 78.6, "mean_absolute_difference_in_changes_between_members_as_percent_of_their_mean_size": null}, "ωB97M-V against r²SCAN+rVV10": {"on_each_member's_sign": {"agree": 4, "disagree": 0}, "on_each_pair's_order": {"agree": 0, "disagree": 0, "too_close_to_tell": 6}, "mean_difference": -0.075, "mean_absolute_difference_as_percent_of_the_mean_size": 17.9, "mean_absolute_difference_in_changes_between_members_as_percent_of_their_mean_size": null}}}]}